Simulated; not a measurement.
{"formula": "ZrNi2Cu", "space_group": "Pmmn", "property": "plasma frequency and Fermi velocity", "method": {"name": "r²SCAN", "program": "The DFT code and BoltzTraP2 26.3.1", "known_error": "In our tests on 28 metals, its plasma frequencies missed the measured ones by 13% in the median and were mostly too high, most of all in the magnets Fe and FeSn, at 1.7 and 2.6 times the measured."}, "notes": ["BoltzTraP2 interpolated the bands from 322 irreducible k-points. The sums over the Fermi surface are at 300 K, without spin–orbit coupling. The plasma frequency is Drude's, unscreened. All electrons are taken to have one mean free path λ, which isn't calculated. Correlations that make electrons heavier are left out."], "values": {"plasma_frequency_eV": 4.19, "rms_fermi_velocity_1e5_m_per_s": 4.28, "resistivity_times_mean_free_path_1e-16_ohm_m2": 13.1, "lowest_plasma_frequency_eV": 2.95, "highest_plasma_frequency_eV": 4.78, "resistivity_times_mean_free_path_along_best_axis_1e-16_ohm_m2": 10.5, "resistivity_times_mean_free_path_along_worst_axis_1e-16_ohm_m2": 25.0}, "structure": {"origin_choice": 2, "cell": {"a": 4.302, "b": 5.336, "c": 4.634}, "sites": [["Zr", "2a", 0.25, 0.25, 0.1601], ["Ni", "4e", 0.25, 0.0056, 0.664], ["Cu", "2b", 0.25, 0.75, 0.2161]], "relaxed_in": "r²SCAN", "starting_structure": "a guess, made by putting other elements into a known structure and scaling its cell"}, "ground_state": {"method": "r²SCAN", "program": "dft", "energy_above_hull_meV_per_atom": 43, "magnetic_order": "none"}, "notes_on_the_results": {"notes": ["The plasma frequency is 4.78 eV along a, 4.58 along b and 2.95 along c, with a root mean square of 4.19. On their own k-mesh, these sums have 0.49 states per eV and atom at the Fermi level.", "The resistivity times λ is 10.5 × 10⁻¹⁶ Ω m² along a, 10.7 along b and 25.0 along c, with a harmonic mean of 13.1."]}, "run_times": {"this_property": ["r²SCAN single point with band energies (8 atoms, 420 k-points, bands at 128 k-points): 19 s on 4 vCPUs (AMD EPYC).", "r²SCAN single point with band energies, 2 runs (8 atoms, 420 k-points): 10 s (bands at 320 k-points) and 11 s (bands at 322 k-points) on 16 vCPUs.", "BoltzTraP2, band interpolation and Boltzmann transport, 2 runs (8 atoms): 5 s (5 bands, 322 irreducible k-points) and 6 s (6 bands, 128 irreducible k-points) on 4 vCPUs (AMD EPYC).", "Together these used 7.6 vCPU-minutes."]}}